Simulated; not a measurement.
{"interface": "coherent interface of Rh(111) with Ru(0001)", "series": ["Clean interfaces of Rh(111) with liners and caps", "Clean interfaces of conductors with Ru(0001)"], "method": "Plane-wave PAW r²SCAN in our DFT code, at 0 K, with a smooth cutoff centred on 450 eV. The cell is a superlattice of 132 atoms and 75 Å², with no vacuum. The wire, Rh, has its own lattice, and its partner is strained to fit. The atoms and the period were relaxed with 3×3 k-points in the plane and 0.25 eV of Gaussian smearing. The works are from single points with 5×5 k-points and 0.2 eV, extrapolated to no smearing, each with a search for lower electronic states, magnetic ones included. The superlattice's k-points are staggered along z on purpose, for which our DFT code can warn of an asymmetric mesh. A parted cell has 13 Å of vacuum and a dipole correction, and was shaken and relaxed, with the atoms at the superlattice's second interface held. No reconstruction of a bare face was searched for. r²SCAN+rVV10, PBEsol and RPBE are single points on those structures, scaled to their own volumes of Rh.", "search": "The learned potentials PET-MAD-XS and PET-MAD proposed forms of a slab, in two independent searches. They made 36 relaxations and 96 short anneals, over translations of one crystal and over the number of Rh atoms at the interface. DFT's low forms then had 4 anneals of 20 ps on another learned potential. The orientation and the partner's termination were chosen, and not searched. The interface was kept sharp, so mixing and reaction weren't tried. r²SCAN relaxed 8 of the forms. The lowest (on the finer mesh, where several were close), or a more symmetric one within 0.03 eV of it, was closed into the superlattice, whose second interface is as cut. That was relaxed again when shaken, and with the potential's likeliest vacancies and extra Rh atoms. Nothing there was over 0.05 eV lower.", "known_errors": "On the same structures of nine interfaces with small repeats and no magnetic metal, two of them with compound wires, VASP's r²SCAN (with rVV10 for one), on other k-points, gave works of separation within 0.05 J/m², and within 1.4%, of our DFT code's. In 12 interfaces with elemental wires that were drawn at random, and in five on SiO2, further anneals of twice the length, from another seed, found no form over 0.05 eV lower. No conductor's thickness was tested. A real liner is often amorphous, off its formula, oxidised or mixed with the wire, and a small cell has no widely spaced misfit dislocations.", "lab_check": "This sort missed its lab check, of works of adhesion. Differences between pairs were off by 1.35 J/m², or 143% of their measured size. Ours was the weakest of the one to three interfaces that we calculated for a pair. Those are at 0 K, and their bare faces can be far more reactive than real ones, while most measurements were made hot.", "works": {"about": "The work of adhesion parts the two materials, and leaves a perfect face of Rh. It's also the work of separation. The last work parts the wire itself, and leaves its 12 nearest atoms in the cell on the partner, in the nearest minimum.", "work_of_adhesion_J_m2": {"r²SCAN": 5.1, "r²SCAN+rVV10": 5.93, "PBEsol": 5.48, "RPBE": 4.24}, "work_of_parting_within_the_wire_J_m2": {"r²SCAN": 4.34, "r²SCAN+rVV10": 5.16, "PBEsol": 4.7, "RPBE": 3.48}, "weaker_cut_by_the_works_of_separation_and_of_parting": {"within the wire": ["r²SCAN", "r²SCAN+rVV10", "PBEsol", "RPBE"]}}, "r²SCAN": {"surface_cells_of_wire_and_partner": [1, 1], "angle_between_their_shortest_lattice_vectors_deg": 0.0, "wire_strain_percent": 0, "partner_principal_strains_percent": [-0.6, -0.6], "wire_thickness_A": 15.4, "partner_thickness_A": 8.5, "wire_atoms_in_a_full_layer": 12, "wire_atoms_added_at_the_interface": 0, "wires_outer_layers": [{"atoms": 12, "spacing_from_the_partners_first_layer_A": 2.16}], "pairs_across_the_interface": {"Rh-Ru": {"shortest_A": 2.66, "within_3.46_A": {"pairs_per_nm2": 48.0, "mean_A": 2.66}}}, "layers": {"the wire's first layer": {"Rh": {"atoms": 12, "bader_charge_e": -0.06, "range_of_heights_A": 0.0}}, "the partner's first layer": {"Ru": {"atoms": 12, "bader_charge_e": 0.06, "range_of_heights_A": 0.0}}, "the wire's middle": {"Rh": {"atoms": 12, "bader_charge_e": 0.0}}, "the partner's middle": {"Ru": {"atoms": 24, "bader_charge_e": 0.01}}}, "work_functions_of_the_bare_faces_eV": {"wire": 5.13, "partner, as strained": 5.03}, "sum_of_the_sizes_of_the_atoms_moments_muB": {"joined": 0.0, "parted between the materials": 5.1, "parted within the wire": 4.3}, "with_more_or_fewer_of_the_wires_atoms": {"about": "These are on the relaxations' mesh, with atoms taken from or given to bulk Rh. The search's slabs have only about 8 Å of the wire, with a free face, and could slide and rebuild. The defects began in the wire's first two layers, and were relaxed with the period and the second interface held, so the two can differ.", "lowest_formation_energy_found_in_the_superlattice_eV": {"vacancy": 1.78, "extra atom": 6.5}, "lowest_slab_found_by_atoms_added_eV": {"-1": 2.19, "0": 0.0, "+1": 5.53}}}, "structure": {"about": "The superlattice's repeat, relaxed in r²SCAN, in Å. The interface is at z = 11.97, with the wire below it, and x is the wire's [-101].", "cell": [[2.687, 0.0, 0.0], [-1.344, 2.327, 0.0], [1.344, -0.776, 23.932]], "atoms": ["Rh 1.334 0.780 2.074", "Rh 2.677 0.004 4.268", "Rh -0.010 1.556 6.461", "Rh 1.334 0.780 8.652", "Rh 2.677 0.004 10.884", "Ru -0.010 1.556 13.048", "Ru 2.677 0.004 15.164", "Ru -0.010 1.556 17.303", "Ru 2.677 0.004 19.419", "Rh -0.010 1.556 21.583", "Rh 1.334 0.780 23.815"]}, "run_times": ["search for the interface's forms with the learned potentials PET-MAD-XS and PET-MAD, 2 runs (96 atoms): 404 to 521 s each on 16 vCPUs (AMD EPYC, Intel Xeon).", "r²SCAN relaxation of a bulk crystal, in our DFT code, 2 runs (2 to 4 atoms): 9 to 10 s each on 8 vCPUs (AMD EPYC).", "r²SCAN relaxation, in our DFT code, 8 runs (95 to 97 atoms): 34 to 205 s each on 16 vCPUs (AMD EPYC).", "anneals by molecular dynamics, and relaxations with a learned potential, and not DFT (96 atoms): 377 s on one shared H100.", "r²SCAN single point, in our DFT code, 5 runs (96 to 132 atoms): 9 to 128 s each on one H200.", "search for the second interface's translation with the learned potential PET-MAD (132 atoms): 31 s on 8 vCPUs (Intel Xeon).", "r²SCAN relaxation, in our DFT code, 8 runs (131 to 133 atoms): 11 to 18 s each on one H200.", "search for vacancies and extra atoms with the learned potential PET-MAD (132 atoms): 74 s on 16 vCPUs (Intel Xeon).", "r²SCAN+rVV10 relaxation of a bulk crystal, in our DFT code (4 atoms): 10 s on 8 vCPUs (AMD EPYC).", "r²SCAN+rVV10 single point, in our DFT code, 3 runs (132 atoms): 59 to 146 s each on one H200.", "PBEsol relaxation of a bulk crystal, in our DFT code (4 atoms): 9 s on 8 vCPUs (AMD EPYC).", "PBEsol single point, in our DFT code, 3 runs (132 atoms): 39 to 46 s each on one H200.", "RPBE relaxation of a bulk crystal, in our DFT code (4 atoms): 9 s on 8 vCPUs (AMD EPYC).", "RPBE single point, in our DFT code, 3 runs (132 atoms): 44 to 46 s each on one H200."]}